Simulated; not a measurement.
{"formula": "Y5TiN6", "space_group": "C2/m", "property": "orbital make-up of the electronic states", "method": {"name": "r²SCAN, with Löwdin's projections of the states", "program": "our DFT code", "known_error": "In our tests on 61 crystals, our DFT code and VASP agreed within 0.05 eV on a centre and 1 point on a share nine times in ten, but another choice of orbitals often changes a share by 10 to 60% of itself, and typically moves a centre by 0.1 eV, or by 0.3 for an early metal's d and 0.7 for a metal's p."}, "notes": ["Our DFT code projects the states on free atoms' orbitals, made orthogonal by Löwdin's method, and our own script averages over energy, so counts and shares are approximate.", "A shell's centre is the mean energy of the middle 80% of its filled states, over all its element's atoms, and its marks are the means around their 10% and 90% points. Its count includes its share of the bonds, so a formally empty shell has one too.", "What a shell has below the lowest energy that is counted, as in the 2s bands of N, O and F, is left out, so its count can be short.", "Energies are from the Fermi level, and states are counted down to −12 eV. A shell may have gaps between its marks, so its centre is a mean and needn't be a level. Weight in a distant band can pull a mark far out, and the centre too.", "Densities of states are of both spins, and are converged to about 5%, except beside narrow peaks and in dips. Those at the Fermi level are averaged over about 0.1 eV, so beside a steep edge they take in its tail.", "The rest of the states lies in shells that aren't named, such as most elements' outer s, or in no orbital, as between the atoms. Most metals' empty p shells aren't projected on, so their neighbours' counts and shares take in part of that weight.", "The d shell of Y is wide enough to take in part of the neighbours' states, so its weight in the filled states and at the Fermi level can be too high."], "values": {"filled_shells": {"Y 4d": {"electrons_per_atom": 1.5, "centre_eV": -3.54, "lower_mark_eV": -5.0, "upper_mark_eV": -1.7}, "Ti 3d": {"electrons_per_atom": 2.2, "centre_eV": -3.52, "lower_mark_eV": -4.6, "upper_mark_eV": -1.2}, "N 2p": {"electrons_per_atom": 4.2, "centre_eV": -3.47, "lower_mark_eV": -4.8, "upper_mark_eV": -2.3}}, "states_at_the_fermi_level_per_eV_per_atom": 0.15, "mean_states_per_eV_per_atom_in_ranges_from_the_fermi_level": {"−1.5 to 0 eV": 0.056, "−0.3 to 0 eV": 0.13, "0 to 0.3 eV": 0.19, "0 to 1.5 eV": 0.29}, "shares_at_the_fermi_level_percent": {"Y 4d": 49, "Ti 3d": 32, "N 2p": 17, "the rest": 2}, "states_at_the_fermi_level_per_eV_per_atom_of_its_element": {"Y 4d": 0.18, "Ti 3d": 0.58, "N 2p": 0.051}}, "structure": {"cell": {"a": 5.856, "b": 10.136, "c": 5.849, "beta": 109.52}, "sites": [["Y", "2a", 0, 0, 0], ["Y", "4g", 0, 0.3352, 0], ["Y", "4h", 0, 0.1668, 0.5], ["Ti", "2d", 0, 0.5, 0.5], ["N", "4i", 0.2657, 0, 0.7388], ["N", "8j", 0.2358, 0.3434, 0.7376]], "relaxed_in": "r²SCAN", "starting_structure": "a guess, made by putting other elements into a known structure and scaling its cell"}, "ground_state": {"method": "r²SCAN", "program": "our DFT code", "energy_above_hull_meV_per_atom": 83, "magnetic_order": "none"}, "notes_on_the_results": {"notes": ["Within 1.5 eV of the Fermi level the density of states, per eV and atom and averaged over about 0.1 eV, is highest (0.63) at +0.85 eV. It stays above half of that from +0.48 to +1.08 eV. Unaveraged, it is under 0.002, as in a gap or a very light band, from about −1.53 to −1.13 eV.", "The remaining notes are on the crystal's structure and ground state.", "The ground state's Fermi level lies about 1.1 eV above a gap of about 0.3 eV, with 1 electron between them for every 12 atoms."]}, "run_times": {"this_property": ["Our DFT code, r²SCAN single point with density of states (12 atoms, 448 k-points, 2,352-point k-mesh for the density of states): 42 s on 16 vCPUs (AMD EPYC)."]}}